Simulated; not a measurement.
{"film": "amorphous In–Ga–Zn oxide (In:Ga:Zn = 1:3:2)", "defect": "one F in place of an O", "series": "F atoms in place of O in amorphous In–Ga–Zn oxide (In:Ga:Zn = 1:3:2), from site to site", "method": "Plane-wave PAW DFT in our DFT code, at the one k-point (¼, ¼, ¼) and at the film's own fixed lattice. r²SCAN found the structures, with the middle of a smooth cutoff at 330 eV in the searches and then at 540 eV. HSE06, DD-PBE0 and HISS are single points at those structures, at 510 eV. DD-PBE0 has 1/ε∞ = 0.294 of exact exchange, by the film's calculated ε∞, and HISS is a double range-separated hybrid. An even number of electrons was relaxed without spin, and then tested for a lower magnetic state in r²SCAN, but not in the hybrids. \"HSE06, relaxed\" is no single point, but has each structure converged again in HSE06. At each charge DFT relaxed starting structures about the site. Where a first round of those gave a form of the wanted sort, with an even number of electrons, a learned potential proposed more. The lowest form of that sort was taken, which needn't be the lowest in the cell. Where hops were searched, it then settled, step by step, into any lower minimum that it reaches with its charge kept, either over less than 0.2 eV or, if that minimum is no hop away, by a way no higher than its lowest hop. The film wasn't annealed about it. At +1 it's the ion F⁻ at the chosen O's site, or within 2.5 Å of it. At −1, r²SCAN searched for a form that traps two further electrons on metals, of which one lies within 4.2 Å of that site or of the ion. Where there is none, or the level (+1/−1) lies over the conduction edge, it's a shallow donor as far as this search shows, and any such trap is at most metastable. Its starts had the ion at or beside its site, so that form and level are for an ion that has had no time to diffuse away. Parting into a neutral vacancy and a distant ion is often lower, and is estimated apart, where both were calculated. That adds the vacancy's formation energy to that of the added ion that is its cell's lowest in r²SCAN, with no interaction or barrier. Charge 0 wasn't searched, since all three traps of one electron that we tested gave it to the band in a larger cell. A hop moves the defect by over 1.5 Å, or changes which anions are bonded to each other. It keeps its charge all the way, and in r²SCAN has a barrier back of at least 0.15 eV. Ways on which the charge leaves for a band weren't aimed at, and don't count. A move of under 2.5 Å counts only if the ion both loses a metal and gains one. Changing places with an O was hardly searched. A hop may only cross the void that it's in, and leaving that can take several times as much, so the lowest doesn't show how mobile it is. Its hops were aimed at places between the film's atoms. Most leave its own site vacant, though an O may move in. Those by way of a second vacancy, which may be far lower, weren't searched. A hop's barrier is r²SCAN's highest saddle over the start, with no zero-point energy or correction for images. Where it has several, those within 0.1 eV of that one were tested too, and some lower ones, as where its prefactor is large. Its rate adds the waiting time over any of them that lengthens the wait by a quarter or more in some method. An untested one may still be the slowest. A rate is along that one way, and counts no time in any minimum but the start. A hop's end may fall further. A single hop may be undone, so these aren't the activation energies of diffusion. Climbing-image nudged elastic bands (NEBs) ran towards the likeliest neighbouring minima. A saddle was sought at each hump, and any that converged was relaxed down both sides, until saddles, or NEBs with no hump, joined the two ends, or a few rounds had run. The lowest hops found are given, with each sort of end in turn. Rates are from harmonic transition-state theory with quantum modes and no thermal expansion, times Skodje and Truhlar's tunnelling factor for a parabolic barrier. A prefactor is one saddle's rate divided by exp(−barrier/kT), so it includes the zero-point energy, which the barrier leaves out. Every method's rate has r²SCAN's prefactor, in which any other mode within 15 cm⁻¹ of zero counts as 15. The modes are the whole cell's, at the lower cutoff. Structures and charges are r²SCAN's. A way that was still unjoined after a few rounds of NEBs was dropped, unless those put it under every joined hop, in which case more were run. In, Ga and Zn count as bonded to O, F or N within 2.65, 2.35 and 2.5 Å, and to Cl within 0.35 more. Two anions are bonded within 2.1 Å, or 2.3 with Cl. A metal's count of O leaves out an added O₂. Its bond to O is broken or made if it passes that length by 0.15 Å on both sides.", "film's_making": "The film is modelled by 8 cubic, periodic and stoichiometric cells of 168 atoms, with no surface and no hydrogen of their own. A learned potential cooled each from a melt, at 10 K/ps from 1,900 to 700 K, at no pressure. r²SCAN relaxed the cells to zero pressure, though a cube keeps a shear stress of about 1 GPa, and aged them: it put a vacancy (neutral, and +2) or a proton at each O, or a hydride beside each metal atom, relaxed, undid that and relaxed again, and kept any form that was over 0.04 eV lower with no O–O or metal–metal bond. A wider search can still find lower ones. A sputtered or ALD film isn't made so, and its structure may differ.", "known_errors": "At 14 sites of seven such defects in two compositions, r²SCAN's search was repeated with about twice the starts and paths. Two, of F and Cl in an O's place, found lower starts and hadn't ended. Of the others' 14 lowest barriers, eight stayed within 0.05 eV, and six fell, by 3 to 23%, so a lower hop is often missed. Converged again in cells four times as large, in r²SCAN at the lower cutoff, 13 barriers moved by 0.06 eV (root mean square; 4% of their mean), and one of them by about 20%. Another, which moves 26 atoms, didn't converge there. At the same structures, 94 r²SCAN barriers, none of them O₂'s, differed in VASP by 0.05 eV (root mean square; 4% of their mean), and the oxide ion's by 9%. Against the RPA at the same structures, 131 barriers of F, Cl, N₂ and the oxide ion differed by 8% in r²SCAN, 4% in HSE06, 5% in DD-PBE0 and 14% in HISS (root mean squares, over their mean of 1.3 eV). These defects' prefactors weren't tested, and nor was the harmonic approximation.", "lab_check": "We know of no measured barrier or rate that is surely this defect's, so these values are unchecked.", "cell": {"atoms": "In12 Ga36 Zn24 O96", "side_Å": 12.92, "film's_density_g/cm³": 5.48}, "site": "cell 4, site 157 (Ga3), an O that was chosen at random, apart from its cell's others", "charges": [{"charge": "+1", "start": {"it_is": "a fluoride ion", "its_anions": [{"atom": "F", "its_metals_(and_how_many_O_each_has)": "Ga at 1.89 Å (3 O), Ga at 2.13 Å (4 O)", "Bader_charge_e": -0.79}]}, "search": "36 relaxations at neighbouring places, 16 NEBs and 18 saddles, some of which may be the same", "hops": [{"hop": "F changes places with an O", "its_move_Å": 3.02, "its_metals": {"kept": "none", "lost": "Ga2", "gained": "GaZn"}, "from_its_site_at_the_start_and_the_end_Å": [0.7, 2.4], "an_O_ends_within_1_Å_of_where_it_was": true, "saddles_on_the_way": 3, "film's_change": {"furthest_move": "F by 3.02 Å", "move_over_0.5_Å": "1 F, 8 O, 2 Zn, 3 Ga and 1 In", "bonds_broken": "3 Ga–O and 4 Zn–O", "bonds_made": "1 In–O, 4 Ga–O and 3 Zn–O"}, "saddle": {"its_unstable_mode_moves_most": "F", "its_anions": [{"atom": "F", "its_metals_(and_how_many_O_each_has)": "Ga at 1.94 Å (4 O), Ga at 2.33 Å (4 O)", "Bader_charge_e": -0.82}], "atoms_within_3.5_Å_of_the_moving_F_xyz": "F 0.00 0.00 0.00; Ga 0.52 1.46 1.17; Ga -0.19 -1.60 1.69; O -1.09 -2.18 0.06; O 0.74 -0.04 2.32; Ga -1.51 -1.20 -1.52; O -1.16 0.46 -2.18; O -0.88 2.44 0.39; Ga -1.41 2.05 -1.34; O 2.75 -0.56 -0.46; O 1.91 2.15 0.12; Ga 2.77 1.16 -1.14; O 1.39 -2.55 1.59; In 2.74 -1.01 1.59; Zn 0.48 -0.04 -3.32", "imaginary_wavenumber_cm⁻¹": 66}, "end": {"it_is": "a fluoride ion", "its_anions": [{"atom": "F", "its_metals_(and_how_many_O_each_has)": "Zn at 1.98 Å (3 O), Ga at 2.08 Å (4 O)", "Bader_charge_e": -0.8}]}, "end_over_the_start_eV": {"r²SCAN": -0.51, "HSE06": -0.57, "DD-PBE0": -0.62, "HISS": -0.74, "HSE06, relaxed": -0.57}, "barrier_eV": {"r²SCAN": 0.98, "HSE06": 1.01, "DD-PBE0": 0.98, "HISS": 0.98, "HSE06, relaxed": 1.01}, "barrier's_range_across_methods": {"eV": 0.04, "percent_of_their_mean": 4}, "zero-point_change_eV": 0.01, "rates": {"100 °C": {"prefactor_THz": 1.8, "log10_of_the_rate_per_second": {"r²SCAN": -0.9, "HSE06": -1.4, "DD-PBE0": -1.0, "HISS": -1.0, "HSE06, relaxed": -1.4}, "range_in_decades": 0.5}, "250 °C": {"prefactor_THz": 2.0, "log10_of_the_rate_per_second": {"r²SCAN": 2.9, "HSE06": 2.6, "DD-PBE0": 2.8, "HISS": 2.8, "HSE06, relaxed": 2.5}, "range_in_decades": 0.4}, "400 °C": {"prefactor_THz": 2.0, "log10_of_the_rate_per_second": {"r²SCAN": 5.0, "HSE06": 4.7, "DD-PBE0": 5.0, "HISS": 5.0, "HSE06, relaxed": 4.7}, "range_in_decades": 0.3}}, "notes": ["Much of the cell rearranges on the way, so its barrier and prefactor may depend strongly on the cell's size."]}], "barriers_of_the_other_hops_that_were_found,_in_r²SCAN_at_the_lower_cutoff_eV": [1.52, 1.79, 2.47, 3.02], "notes": ["While its hops were searched, it settled 0.29 eV under the first search's lowest form, in r²SCAN, and they start from there.", "r²SCAN's search also met a minimum 1.03 eV under the start, with the defect 3.3 Å away and 15 of the atoms moved by over 0.5 Å. That may be a gain of the film's own."]}], "note_on_the_runs": "A run of rough relaxations has up to four, with the time of all and the steps of the longest.", "run_times": ["rough r²SCAN relaxations of a search, in our DFT code, 10 runs (168 atoms): 455 to 1,702 s each on 4 vCPUs (AMD EPYC, Intel Xeon).", "rough r²SCAN bands, with their saddles and descents, in our DFT code, 16 runs (168 atoms): 236 to 6,989 s each on 4 vCPUs (AMD EPYC, Intel Xeon).", "r²SCAN saddle search and single point, in our DFT code (168 atoms): 228 s on 8 vCPUs (AMD EPYC).", "single points in HSE06, DD-PBE0, HISS, with the search for lower states, in our DFT code, 2 runs (168 atoms): 58 to 84 s each on one H100.", "HSE06 saddle search and single point, in our DFT code (168 atoms): 29 s on one H100.", "r²SCAN relaxation and single point, in our DFT code (168 atoms): 169 s on 8 vCPUs (AMD EPYC).", "HSE06 relaxation and single point, in our DFT code (168 atoms): 33 s on one H100.", "the whole cell's rough r²SCAN force constants, by finite differences, in our DFT code, 2 runs (168 atoms): 220 to 242 s each on one H100."]}